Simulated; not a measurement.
{"formula": "Hg5At2", "space_group": "C2/m", "property": "Bader charges", "method": {"name": "r²SCAN+rVV10, with Bader's analysis of the density", "program": "our DFT code", "known_error": "In our tests on over 100 crystals, our DFT code's and VASP's mean charges of an element differed by 0.01 e in the median, and by about 0.3 e at most, in perchlorates, where our DFT code's match a calculation with all the electrons."}, "notes": ["Sites are numbered by element in the order of the structure's list, and are given only where an element's atoms differ by 0.05 e or more.", "A Bader charge is not an oxidation state: in a salt it's usually smaller, and in an alloy it also counts how the atoms share the space.", "Our own script averages the atoms' charges, and gives any maximum of the density on a bond between two like atoms of a non-metal or metalloid to those atoms.", "The values leave out spin–orbit coupling.", "The remaining notes are on the crystal's structure and ground state.", "Nearly all the compounds of At from which the hull is built are copies of like elements' compounds, so a missing competing phase is likelier than usual.", "Spin–orbit coupling, left out unless a result names it, is strong in At. In our r²SCAN tests it raised four astatides' formation energies by 0.2 eV per At atom, lowered KAtF₄'s by as much, and narrowed the astatides' gaps by up to 0.9 eV.", "The ground state's two gaps alone don't show whether spin–orbit coupling has inverted the bands.", "Without spin–orbit coupling, a narrow gap in r²SCAN+rVV10 of a compound of Sb, Te, Hg or Tl can be too wide as well as too narrow.", "With spin–orbit coupling a gap in r²SCAN+rVV10 is usually too narrow, unless the bands are inverted, so it needn't be nearer the real one than the gap without."], "structure": {"cell": {"a": 11.663, "b": 6.749, "c": 6.957, "beta": 124.8}, "sites": [["Hg", "2a", 0, 0, 0], ["Hg", "4e", 0.25, 0.25, 0], ["Hg", "4i", 0.1258, 0, 0.5405], ["At", "4i", 0.3962, 0, 0.6298]], "relaxed_in": "r²SCAN+rVV10", "starting_structure": "a guess, made by putting other elements into another crystal's structure, with its cell estimated from like compounds, by learned potentials and a fit to DFT's volumes"}, "values": {"mean_charges_e": {"Hg": 0.08, "At": -0.2}, "charges_of_unlike_sites_e": {"Hg1": 0.01, "Hg2": 0.01, "Hg3": 0.19}, "mean_basin_volumes_Å3": {"Hg": 28.4, "At": 41.3}}, "ground_state": {"method": "r²SCAN+rVV10", "program": "our DFT code", "energy_above_hull_meV_per_atom": 9, "magnetic_order": "none"}, "run_times": {"this_property": ["Our DFT code, r²SCAN+rVV10 single point with Bader charges (7 atoms, 180 k-points): 51 s on 4 vCPUs (Intel Xeon)."]}}